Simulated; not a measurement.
{"formula": "K3AcAs2S8", "space_group": "C2/c", "property": "Bader charges", "method": {"name": "r²SCAN+rVV10, with Bader's analysis of the density", "program": "our DFT code", "known_error": "In our tests on over 100 crystals, our DFT code's and VASP's mean charges of an element differed by 0.01 e in the median, and by about 0.3 e at most, in perchlorates, where our DFT code's match a calculation with all the electrons."}, "notes": ["Sites are numbered by element in the order of the structure's list, and are given only where an element's atoms differ by 0.05 e or more.", "A Bader charge is not an oxidation state: in a salt it's usually smaller, and in an alloy it also counts how the atoms share the space.", "Our own script averages the atoms' charges, and gives any maximum of the density on a bond between two like atoms of a non-metal or metalloid to those atoms.", "The values leave out spin–orbit coupling.", "The remaining notes are on the crystal's structure and ground state.", "The gap in r²SCAN+rVV10 is typically 20 to 30% too narrow, by our tests."], "structure": {"cell": {"a": 10.535, "b": 18.921, "c": 8.808, "beta": 115.53}, "sites": [["K", "4a", 0, 0, 0], ["K", "4e", 0, 0.2383, 0.25], ["K", "4e", 0, 0.4992, 0.25], ["Ac", "4e", 0, 0.7422, 0.25], ["As", "8f", 0.2189, 0.3814, 0.1136], ["S", "8f", 0.0072, 0.3633, 0.4991], ["S", "8f", 0.1919, 0.1725, 0.6437], ["S", "8f", 0.2011, 0.1654, 0.0567], ["S", "8f", 0.2429, 0.0079, 0.8658]], "relaxed_in": "r²SCAN+rVV10", "starting_structure": "a guess, made by putting other elements into another crystal's structure, and relaxing or resizing it with learned potentials"}, "values": {"mean_charges_e": {"K": 0.85, "Ac": 2.1, "As": 1.19, "S": -0.88}, "charges_of_unlike_sites_e": {"S1": -0.87, "S2": -0.9, "S3": -0.92, "S4": -0.82}, "mean_basin_volumes_Å3": {"K": 21.9, "Ac": 23.8, "As": 14.1, "S": 33.8}}, "ground_state": {"method": "r²SCAN+rVV10", "program": "our DFT code", "energy_above_hull_meV_per_atom": 0, "magnetic_order": "none"}, "notes_on_the_results": {"notes": ["The basins leave out 2% of the cell, where the density is under 0.001 electrons per bohr³."]}, "run_times": {"this_property": ["Our DFT code, r²SCAN+rVV10 single point with Bader charges (28 atoms, 48 k-points): 50 s on 16 vCPUs (Intel Xeon)."]}}